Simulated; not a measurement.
{"property": "how strain changes a point defect's energies", "host": "α-Al2O3", "formula": "Al2O3", "defect": "F on a site of O paired with Hf on a site of Al", "symbol": "F_O–Hf_Al", "method": "Plane-wave PAW DFT, in a supercell of 190 sites with one k-point away from Γ, Gaussian smearing of 0.01 eV and no symmetry, at 0 K and without vibrations, dispersion or spin–orbit coupling. Each charge starts from its own lowest site, structure and spin, which a search of many sites, rebonded shapes and random moves had found in r²SCAN and HSE06, without strain and with an older build. HSE06 relaxed the atoms to 0.005 eV/Å without strain, and to 0.01 at each strain of the series. DD-r²SCAN and r²SCAN each moved the atoms again, without strain. Each method has its own lattice and elastic constants, and its cutoff's middle is 510 eV in HSE06, 570 eV in DD-r²SCAN and 570 eV in r²SCAN. DD-r²SCAN is a dielectric-dependent global hybrid on r²SCAN, whose 32.2% of exact exchange is the inverse of r²SCAN's optical permittivity. G₀W₀ gives only the slope of the host's gap, on r²SCAN's orbitals and lattice and among 4×4×4 k-points. Each relaxed cell was searched for lower electronic states, with an open shell's net spin held. A strained one starts from the unstrained structure and magnetic order, so another form may come lower under strain. Dipoles come from the stress less the perfect supercell's, averaged over the defect's own symmetry. Charged formation energies have Kumagai and Oba's correction, with r²SCAN's static permittivity and its slope in the strain. Their dipoles take the band edge's own slope, in place of the program's estimated offset.", "known_error": "Against measurements, and as a share of their mean size, HSE06 missed the volumes of 12 dopants in Si, Ge, GaAs and diamond by 20% on average, the pressure shifts of 16 levels in Si, Ge, GaAs and InP by 19%, and the traceless dipoles of 6 defects in Si and diamond by 26%, with every clear sign right. Most of those levels' shifts are largely the band's own. No other host was checked, and so no oxide or nitride.", "definitions": "Strain and stress are positive in tension. The conventional cell's a lies along x and its b in the plane of x and y, and tensors are listed as xx, yy, zz, yz, xz and xy. The elastic dipole is minus the formation energy's slope in the strain, with the atoms' chemical potentials fixed. The relaxation volume is that energy's slope in the pressure, where 1 Å³ is 6.24 meV/GPa. It's the crystal's change of volume at a fixed number of sites. An atom's listed neighbours are only its nearest, and may leave out bonds that are over about a tenth longer. A charged defect's values depend on where its electrons go, and have the Fermi level tied to the valence band's top unless they name the conduction band. Where a strain splits either edge, dipoles and slopes take its mean, while the series takes the highest valence state and the lowest conduction one. Under biaxial strain the crystal is a film on the named plane with a free face, and under uniaxial stress a bar along the named direction with free sides, both by linear elasticity. Slopes are for the printed orientation under each equivalent plane or direction. The series takes at each sign the one that lowers the energy most, as if the defect could turn. Each charge is oriented and turned by itself, so the difference of two charges' printed slopes needn't be a level's. The values hold only for the printed form and its copies under the host's symmetry. Any form on an unlike site or along an unlike bond wasn't strained, though it can lie close in energy and have slopes of the other sign.", "notes": ["By the search it can also take the charge -4, -3, -2 and +2, at which it wasn't strained.", "All the methods share a supercell and k-point that needn't have the host's symmetry. Where an unpaired electron has nearly equal orbitals to choose from, that can pick one or turn the dipole."], "host_crystal": {"space_group": "R-3c", "a_b_c_Å": {"HSE06": [4.753, 4.753, 12.98], "DD-r²SCAN": [4.719, 4.719, 12.89], "r²SCAN": [4.759, 4.759, 12.996]}, "volume_per_atom_Å3": {"HSE06": 8.46, "DD-r²SCAN": 8.29, "r²SCAN": 8.5}, "bulk_modulus_GPa": {"HSE06": 258, "DD-r²SCAN": 277, "r²SCAN": 255}, "elastic_constants_in_HSE06_GPa": {"C11": 500, "C12": 166, "C13": 121, "C14": 21, "C24": -21, "C33": 503, "C44": 150, "C56": 21, "C66": 167}, "band_gap_eV": {"HSE06": 8.17, "DD-r²SCAN": 10.51, "r²SCAN": 7.15}, "gap_under_pressure_meV_per_GPa": {"HSE06": 51.3, "DD-r²SCAN": 50.2, "r²SCAN": 49.6, "G₀W₀": 56.8}, "dipole_to_add_per_unit_charge_for_the_conduction_band_in_HSE06_eV": [17.6, 17.6, 5.3, 0.0, 0.0, 0.0]}, "states": [{"charge": 1, "net_spin_μB": 1, "structure_in_HSE06": {"point_group_within_0.04_Å": "1", "in_words": "One Hf has 5 O at 1.99 to 2.12 Å, 1 F at 2.10 Å and 2 Al at 2.79 to 2.80 Å, and lies on a site of Al, which in the perfect crystal has 6 neighbours at a mean 1.91 Å. One F has 1 Al at 1.76 Å, 1 Al at 1.95 Å and 1 Hf at 2.10 Å, and lies 0.41 Å from a site of O, which in the perfect crystal has 4 neighbours at a mean 1.91 Å. The largest moments, in μB, are 0.56 on Hf and 0.11 on Al.", "nearest_atoms_Å": ["Hf 0.36 0.81 -0.56", "F -0.36 -0.81 0.56", "Al 0.59 -2.12 1.25", "Al -1.96 -0.63 1.66", "O -0.37 2.45 0.28", "O 2.23 0.65 0.30", "O 1.24 -0.48 -1.97", "O 1.16 2.14 -2.00", "O -1.09 0.82 -2.12", "Al -2.01 -0.54 -1.22", "Al 0.44 0.84 -3.35"]}, "Bader_charges_and_volumes_in_HSE06": "Hf +2.24 e and 10.9 Å³; F -0.93 e and 9.5 Å³; the perfect host's Al +2.59 e and 3.1 Å³; the perfect host's O -1.72 e and 12.0 Å³", "elastic_dipole_eV": {"HSE06": [15.1, 19.4, 30.8, -6.6, 2.7, -4.1], "DD-r²SCAN": [16.4, 20.4, 31.1, -6.6, 2.7, -4.0], "r²SCAN": [14.2, 19.4, 31.6, -6.9, 2.7, -4.4]}, "relaxation_volume_Å3": {"HSE06": 13.7, "DD-r²SCAN": 13.3, "r²SCAN": 13.8}, "relaxation_volume_with_the_Fermi_level_at_the_conduction_band_Å3": {"HSE06": 22.0, "DD-r²SCAN": 21.3, "r²SCAN": 21.8}, "slopes_of_the_formation_energy": {"meV_per_%_of_biaxial_strain": {"(0 0 1)": {"HSE06": -196, "DD-r²SCAN": -218, "r²SCAN": -187}}, "meV_per_%_of_strain_under_uniaxial_stress": {"[1 0 0]": {"HSE06": -53, "DD-r²SCAN": -63, "r²SCAN": -45}, "[0 1 0]": {"HSE06": -127, "DD-r²SCAN": -133, "r²SCAN": -130}, "[1 1 0]": {"HSE06": -26, "DD-r²SCAN": -35, "r²SCAN": -23}}}}, {"charge": 0, "net_spin_μB": 0, "structure_in_HSE06": {"point_group_within_0.1_Å": "1", "in_words": "One Hf has 5 O at 2.04 to 2.12 Å, 1 F at 2.17 Å, 1 Al at 2.61 Å and 2 Al at 2.89 to 2.90 Å, and lies 0.29 Å from a site of Al, which in the perfect crystal has 6 neighbours at a mean 1.91 Å. One F has 2 Al at 1.82 to 1.86 Å and 1 Hf at 2.17 Å, and lies 0.67 Å from a site of O, which in the perfect crystal has 4 neighbours at a mean 1.91 Å. The host's other largest moves are O by 0.37 Å and O by 0.36 Å.", "nearest_atoms_Å": ["F -0.56 -0.85 0.36", "Hf 0.56 0.85 -0.36", "Al 0.58 -2.12 -0.29", "Al -1.93 -0.53 1.57", "O 2.35 0.91 0.61", "O -0.32 2.45 0.56", "O 1.29 -0.77 -1.49", "O 1.56 2.35 -1.48", "O -1.23 0.97 -1.50", "Al 0.52 0.84 2.25", "Al -1.93 2.32 -0.20", "Al 3.05 2.32 -0.20"]}, "Bader_charges_and_volumes_in_HSE06": "Hf +1.80 e and 12.6 Å³; F -0.94 e and 9.8 Å³", "elastic_dipole_eV": {"HSE06": [31.6, 33.4, 23.3, 2.9, -1.1, -0.3], "DD-r²SCAN": [33.2, 35.4, 23.8, 3.2, -0.8, 0.0], "r²SCAN": [31.1, 33.0, 22.5, 3.0, -1.0, -0.1]}, "relaxation_volume_Å3": {"HSE06": 18.2, "DD-r²SCAN": 17.7, "r²SCAN": 18.0}, "slopes_of_the_formation_energy": {"meV_per_%_of_biaxial_strain": {"(0 0 1)": {"HSE06": -537, "DD-r²SCAN": -571, "r²SCAN": -535}}, "meV_per_%_of_strain_under_uniaxial_stress": {"[1 0 0]": {"HSE06": -171, "DD-r²SCAN": -181, "r²SCAN": -171}, "[0 1 0]": {"HSE06": -198, "DD-r²SCAN": -210, "r²SCAN": -197}, "[1 1 0]": {"HSE06": -196, "DD-r²SCAN": -213, "r²SCAN": -198}}}}, {"charge": -1, "net_spin_μB": 1, "structure_in_HSE06": {"point_group_within_0.04_Å": "1", "in_words": "One Hf has 4 O at 2.05 to 2.20 Å, 1 F at 2.11 Å, 1 O at 2.38 Å, 1 Al at 2.67 Å and 2 Al at 2.86 to 2.95 Å, and lies 0.35 Å from a site of Al, which in the perfect crystal has 6 neighbours at a mean 1.91 Å. One F lies between the sites, with 1 Al at 1.76 Å and 1 Hf at 2.11 Å. A site of O, which in the perfect crystal has 4 neighbours at a mean 1.91 Å, is empty, with 1 Hf at 1.51 Å and 3 Al at 1.84 to 2.07 Å from its middle. The largest moments, in μB, are 0.52 on Hf and 0.10 on Al.", "nearest_atoms_Å": ["Hf 0.25 -1.08 0.17", "F 0.24 1.02 0.32", "Al 0.47 1.48 -1.37", "Al -1.84 0.03 -1.74", "O -0.39 -2.89 -0.53", "Al -2.07 0.07 0.85", "O 2.22 -1.14 -0.55", "O -1.12 -1.28 1.80", "O 1.31 -0.12 1.84", "O 1.14 -2.63 1.73", "Al 2.89 0.07 0.83", "Al 0.45 -1.35 3.02"]}, "Bader_charges_and_volumes_in_HSE06": "Hf +1.71 e and 13.1 Å³; F -0.95 e and 8.6 Å³", "elastic_dipole_eV": {"HSE06": [32.0, 27.4, 15.1, -1.6, -4.1, 3.6], "DD-r²SCAN": [34.1, 28.3, 15.7, -1.6, -4.3, 3.6], "r²SCAN": [31.5, 26.8, 14.8, -1.7, -4.0, 3.4]}, "relaxation_volume_Å3": {"HSE06": 15.2, "DD-r²SCAN": 14.9, "r²SCAN": 15.1}, "relaxation_volume_with_the_Fermi_level_at_the_conduction_band_Å3": {"HSE06": 7.0, "DD-r²SCAN": 6.8, "r²SCAN": 7.1}, "slopes_of_the_formation_energy": {"meV_per_%_of_biaxial_strain": {"(0 0 1)": {"HSE06": -521, "DD-r²SCAN": -548, "r²SCAN": -514}}, "meV_per_%_of_strain_under_uniaxial_stress": {"[1 0 0]": {"HSE06": -215, "DD-r²SCAN": -233, "r²SCAN": -215}, "[0 1 0]": {"HSE06": -120, "DD-r²SCAN": -126, "r²SCAN": -120}, "[1 1 0]": {"HSE06": -213, "DD-r²SCAN": -220, "r²SCAN": -209}}}}], "levels": [{"transition": "(+1/0)", "notes": ["These charges' lowest forms are different centres, on unlike sites, along unlike axes or with their parts exchanged. So this level and its shifts hold only if the defect can move from one to the other."], "above_the_valence_band_eV": {"HSE06": 6.36, "DD-r²SCAN": 7.78, "r²SCAN": 5.62}, "growth_of_its_distance_from_the_valence_band_meV_per_GPa": {"HSE06": 28, "DD-r²SCAN": 28, "r²SCAN": 26}, "growth_of_its_distance_from_the_conduction_band_meV_per_GPa": {"HSE06": 24, "DD-r²SCAN": 23, "r²SCAN": 24}}, {"transition": "(0/-1)", "notes": ["These charges' lowest forms are different centres, on unlike sites, along unlike axes or with their parts exchanged. So this level and its shifts hold only if the defect can move from one to the other."], "above_the_valence_band_eV": {"HSE06": 6.64, "DD-r²SCAN": 7.73, "r²SCAN": 5.8}, "growth_of_its_distance_from_the_valence_band_meV_per_GPa": {"HSE06": -18, "DD-r²SCAN": -18, "r²SCAN": -18}, "growth_of_its_distance_from_the_conduction_band_meV_per_GPa": {"HSE06": 70, "DD-r²SCAN": 68, "r²SCAN": 68}}], "agreement_of_the_methods": "Each of the defect's volumes and slopes has 3 methods. Of the 21 that aren't close to zero, they agree on every sign, and their range is a median 5% of the largest size. They agree on the order of the charges' volumes.", "series_in_HSE06": {"hydrostatic_pressure": {"volume_change_%": [-1.5, 0.0, 1.5], "pressure_GPa": [3.99, 0.0, -3.74], "band_gap_eV": [8.369, 8.17, 7.973], "charge_+1": {"change_in_formation_energy_meV": [334, 0, -327], "the_same_at_the_conduction_band_meV": [533, 0, -524], "mean_distance_from_Hf_to_its_5_nearest_O_Å": [2.074, 2.08, 2.086], "mean_distance_from_F_to_its_2_nearest_Al_Å": [1.849, 1.856, 1.865]}, "charge_0": {"change_in_formation_energy_meV": [442, 0, -435], "mean_distance_from_Hf_to_its_5_nearest_O_Å": [2.079, 2.088, 2.097], "mean_distance_from_F_to_its_2_nearest_Al_Å": [1.829, 1.841, 1.853]}, "charge_-1": {"change_in_formation_energy_meV": [366, 0, -365], "mean_distance_from_Hf_to_its_4_nearest_O_Å": [2.112, 2.12, 2.13], "mean_distance_from_F_to_its_1_nearest_Al_Å": [1.77, 1.761, 1.746]}, "(+1/0)_between_different_centres_above_the_valence_band_eV": [6.466, 6.359, 6.252], "(0/-1)_between_different_centres_above_the_valence_band_eV": [6.56, 6.636, 6.706]}, "biaxial_strain_on_(0 0 1)": {"strain_%": [-2.0, -1.0, 0.0, 1.0, 2.0], "stress_GPa": [-13.01, -6.29, 0.0, 5.88, 11.37], "volume_change_per_unit_strain": 1.52, "band_gap_eV": [8.594, 8.408, 8.17, 7.843, 7.519], "rise_of_the_valence_top_beyond_its_mean_slope_meV": [222, 88, 0, -2, -6], "charge_+1": {"change_in_formation_energy_meV": [598, 280, 0, -203, -428], "the_same_at_the_conduction_band_meV": [1022, 517, 0, -530, -1079], "mean_distance_from_Hf_to_its_5_nearest_O_Å": [2.061, 2.07, 2.08, 2.091, 2.105], "mean_distance_from_F_to_its_2_nearest_Al_Å": [1.819, 1.836, 1.856, 1.881, 1.919]}, "charge_0": {"change_in_formation_energy_meV": [1059, 535, 0, -538, -1077], "mean_distance_from_Hf_to_its_5_nearest_O_Å": [2.067, 2.078, 2.088, 2.098, 2.108], "mean_distance_from_F_to_its_2_nearest_Al_Å": [1.82, 1.83, 1.841, 1.853, 1.865]}, "charge_-1": {"change_in_formation_energy_meV": [788, 423, 0, -531, -1097], "mean_distance_from_Hf_to_its_4_nearest_O_Å": [2.102, 2.111, 2.12, 2.133, 2.144], "mean_distance_from_F_to_its_1_nearest_Al_Å": [1.796, 1.782, 1.761, 1.721, 1.697]}, "(+1/0)_between_different_centres_above_the_valence_band_eV": [6.82, 6.614, 6.359, 6.024, 5.711], "(0/-1)_between_different_centres_above_the_valence_band_eV": [6.365, 6.524, 6.636, 6.644, 6.615], "notes": ["At -2% and -1%, the two levels of the charge 0 are in reverse order, so these forms give it no stable range there, though another of its centres might."]}, "uniaxial_stress_along_[1 0 0]_unless_another_is_named": {"strain_%": [-1.0, 0.0, 1.0], "stress_GPa": [-4.3, 0.0, 4.23], "volume_change_per_unit_strain": 0.53, "band_gap_eV": [8.242, 8.17, 8.053], "rise_of_the_valence_top_beyond_its_mean_slope_meV": [40, 0, 0], "charge_+1": {"direction": ["[1 1 0]", null, "[0 1 0]"], "change_in_formation_energy_meV": [65, 0, -130], "the_same_at_the_conduction_band_meV": [137, 0, -247], "mean_distance_from_Hf_to_its_5_nearest_O_Å": [2.077, 2.08, 2.084], "mean_distance_from_F_to_its_2_nearest_Al_Å": [1.852, 1.856, 1.862]}, "charge_0": {"direction": ["[1 0 0]", null, "[0 1 0]"], "change_in_formation_energy_meV": [164, 0, -202], "mean_distance_from_Hf_to_its_5_nearest_O_Å": [2.085, 2.088, 2.092], "mean_distance_from_F_to_its_2_nearest_Al_Å": [1.83, 1.841, 1.846]}, "charge_-1": {"direction": ["[0 1 0]", null, "[1 0 0]"], "change_in_formation_energy_meV": [78, 0, -219], "mean_distance_from_Hf_to_its_4_nearest_O_Å": [2.121, 2.12, 2.124], "mean_distance_from_F_to_its_1_nearest_Al_Å": [1.75, 1.761, 1.765]}, "(+1/0)_between_different_centres_above_the_valence_band_eV": [6.457, 6.359, 6.287], "(0/-1)_between_different_centres_above_the_valence_band_eV": [6.55, 6.636, 6.619]}}, "run_times": ["HSE06 relaxation and search for lower states of the perfect supercell, in the DFT code (190 atoms): 35 s on one H200.", "HSE06 relaxation and search for lower states, in the DFT code, 3 runs (190 atoms): 32 to 62 s each on one H100.", "HSE06 relaxations and searches for lower states under strain of the perfect supercell, in the DFT code (190 atoms): 43 s on one H100.", "HSE06 relaxations and searches for lower states under strain of the perfect supercell, in the DFT code, 4 runs (190 atoms): 38 to 74 s each on one H200.", "HSE06 relaxations and searches for lower states under strain, in the DFT code, 3 runs (190 atoms): 231 to 375 s each on one H100.", "DD-r²SCAN relaxation and search for lower states of the perfect supercell, in the DFT code (190 atoms): 36 s on one H200.", "DD-r²SCAN relaxation and search for lower states, in the DFT code, 3 runs (190 atoms): 52 to 92 s each on one H100.", "r²SCAN relaxation and search for lower states of the perfect supercell, in the DFT code (190 atoms): 118 s on 8 vCPUs (AMD EPYC).", "r²SCAN relaxation and search for lower states, in the DFT code, 3 runs (190 atoms): 320 to 685 s each on 8 vCPUs (AMD EPYC 9755)."]}